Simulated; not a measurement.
{"formula": "K3Au3Cl8", "space_group": "C2/c", "property": "orbital make-up of the electronic states", "method": {"name": "r²SCAN+rVV10, with Löwdin's projections of the states", "program": "our DFT code", "known_error": "In our tests on 61 crystals, our DFT code and VASP agreed within 0.05 eV on a centre and 1 point on a share nine times in ten, but another choice of orbitals often changes a share by 10 to 60% of itself, and typically moves a centre by 0.1 eV, or by 0.3 for an early metal's d and 0.7 for a metal's p."}, "notes": ["Our DFT code projects the states on free atoms' orbitals, made orthogonal by Löwdin's method, and our own script averages over energy, so counts and shares are approximate.", "A shell's centre is the mean energy of the middle 80% of its filled states, over all its element's atoms, and its marks are the means around their 10% and 90% points. Its count includes its share of the bonds, so a formally empty shell has one too.", "Energies are from the valence-band top, and states are counted down to −12 eV, or −17 for K 3p and Cl 3p. A shell may have gaps between its marks, so its centre is a mean and needn't be a level. Weight in a distant band can pull a mark far out, and the centre too.", "The shares of the highest filled and the lowest empty state are means over any states that are degenerate with them. Those within 0.3 eV can differ, since a flatter band nearby can outweigh that state.", "The rest of the states lies in shells that aren't named, such as most elements' outer s, or in no orbital, as between the atoms. Most metals' empty p shells aren't projected on, so their neighbours' counts and shares take in part of that weight.", "These states are calculated without spin–orbit coupling, which would split Au 5d."], "caution": "The crystal's structure or ground state is in some doubt; see the notes after the results.", "values": {"filled_shells": {"K 3p": {"electrons_per_atom": 6.0, "centre_eV": -13.16, "lower_mark_eV": -13.3, "upper_mark_eV": -13.0}, "Au 5d": {"electrons_per_atom": 9.4, "centre_eV": -3.39, "lower_mark_eV": -5.8, "upper_mark_eV": -1.4}, "Cl 3p": {"electrons_per_atom": 5.5, "centre_eV": -3.23, "lower_mark_eV": -5.6, "upper_mark_eV": -1.6}}, "shares_within_0.3_eV_of_the_valence_band_top_percent": {"Au 5d": 48, "Cl 3p": 34, "the rest": 18}, "shares_within_0.3_eV_of_the_conduction_band_bottom_percent": {"Cl 3p": 58, "Au 5d": 37, "the rest": 5}, "shares_of_the_highest_filled_state_percent": {"Au 5d": 49, "Cl 3p": 34, "the rest": 17}, "shares_of_the_lowest_empty_state_percent": {"Cl 3p": 59, "Au 5d": 36, "the rest": 5}}, "structure": {"cell": {"a": 11.429, "b": 7.386, "c": 17.683, "beta": 99.15}, "sites": [["K", "4e", 0, 0.0307, 0.25], ["K", "8f", 0.1825, 0.4889, 0.0789], ["Au", "4a", 0, 0, 0], ["Au", "8f", 0.1078, 0.489, 0.8048], ["Cl", "8f", 0.0222, 0.2753, 0.8735], ["Cl", "8f", 0.07, 0.2279, 0.4263], ["Cl", "8f", 0.1915, 0.0419, 0.0684], ["Cl", "8f", 0.2099, 0.3029, 0.2432]], "relaxed_in": "r²SCAN+rVV10", "starting_structure": "a guess, made by putting other elements into another crystal's structure, and relaxing or resizing it with learned potentials"}, "ground_state": {"method": "r²SCAN+rVV10", "program": "our DFT code", "energy_above_hull_meV_per_atom": 9, "magnetic_order": "none"}, "notes_on_the_results": {"notes": ["The highest energy at which K 3p holds most of the states is −13.03 eV, and the next band begins 6.15 eV above that.", "The remaining notes are on the crystal's structure and ground state.", "The ground state's band edges weren't searched for again with spin–orbit coupling, so its gap with that may be too wide.", "In r²SCAN+rVV10, a gap as narrow as this crystal's is often half the real one, or less."]}, "run_times": {"this_property": ["Our DFT code, r²SCAN+rVV10 single point with density of states (28 atoms, 75 k-points, 324-point k-mesh for the density of states): 3.1 min on 16 vCPUs (Intel Xeon)."]}}